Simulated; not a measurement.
{"formula": "Mg3GaAs3", "space_group": "Pnma", "property": "Bader charges", "method": {"name": "r²SCAN, with Bader's analysis of the density", "program": "our DFT code", "known_error": "In our tests on over 100 crystals, our DFT code's and VASP's mean charges of an element differed by 0.01 e in the median, and by about 0.3 e at most, in perchlorates, where our DFT code's match a calculation with all the electrons."}, "notes": ["Sites are numbered by element in the order of the structure's list, and are given only where an element's atoms differ by 0.05 e or more.", "A Bader charge is not an oxidation state: in a salt it's usually smaller, and in an alloy it also counts how the atoms share the space.", "Our own script averages the atoms' charges, and gives any maximum of the density on a bond between two like atoms of a non-metal or metalloid to those atoms."], "structure": {"cell": {"a": 11.072, "b": 3.917, "c": 12.992}, "sites": [["Mg", "4c", 0.0564, 0.25, 0.0982], ["Mg", "4c", 0.258, 0.25, 0.2869], ["Mg", "4c", 0.3344, 0.25, 0.0054], ["Ga", "4c", 0.0592, 0.25, 0.7013], ["As", "4c", 0.0443, 0.25, 0.3719], ["As", "4c", 0.1136, 0.25, 0.8888], ["As", "4c", 0.2676, 0.25, 0.6276]], "relaxed_in": "r²SCAN", "starting_structure": "a guess, made by putting other elements into another crystal's structure, and relaxing or resizing it with learned potentials"}, "values": {"mean_charges_e": {"Mg": 1.64, "Ga": 0.61, "As": -1.84}, "charges_of_unlike_sites_e": {"As1": -1.58, "As2": -1.98, "As3": -1.96}, "mean_basin_volumes_Å3": {"Mg": 6.6, "Ga": 15.6, "As": 35.2}}, "ground_state": {"method": "r²SCAN", "program": "our DFT code", "energy_above_hull_meV_per_atom": 115, "magnetic_order": "none"}, "notes_on_the_results": {"notes": ["The remaining notes are on the crystal's structure and ground state.", "At its size, the gap in r²SCAN is typically 20 to 40% too narrow, by our tests, and can be under half the real one."]}, "run_times": {"this_property": ["Our DFT code, r²SCAN single point with Bader charges (28 atoms, 84 k-points): 42 s on 16 vCPUs (Intel Xeon)."]}}